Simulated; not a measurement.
{"material": "Fm-3m Rh(100) on P6₃/mmc SrAgP(10-10)", "family": "metals on semiconductors and insulators", "design": {"substrate": "SrAgP", "film": "Rh", "fit": 1}, "method": "One abrupt interface between two stoichiometric slabs in vacuum, at 0 K, with the film strained to the substrate. Indices are on the axes of each space group's standard setting. Each crystal was relaxed beforehand in r²SCAN+rVV10 in VASP. The learned potential PET-MAD ranked its faces and endings, and with D3 chose the arrangement, and but for magnetic metals and some other magnets set the film's thinning and inner displacements and each slab's far face, which DFT holds as they are. r²SCAN+rVV10 in our DFT code (PAW, 480 eV, dipole correction) relaxed up to 6 Å on each side of the interface, and the same atoms of each slab alone, for up to three pairs of endings. The values are those of the pair with the highest work of separation less the cost of its two cuts, which is the potential's less what the bare slabs gain in DFT. Band edges are those of the unstrained bulk crystals in HSE06, plus any spin–orbit shift from r²SCAN in VASP, lined up by the atoms' potentials in each slab's middle, and followed to the interface along any field there.", "check_against_measurements": {"summary": "The barriers were compared with published measurements on 249 pairs, whatever face was measured and with a pair's two barriers related by its measured gap, and were 0.45 eV off for electrons and 0.53 for holes (root mean square), with the largest misses on wide gaps. Their differences between two substrates under one metal beat predicting none, though for electrons only narrowly without the gaps of over 5 eV, but those between two metals on one substrate didn't: they were 0.44 eV off against 0.38, though 70% of those measured at 0.2 eV or more had the right sign. The works were compared with those of 62 pairs, mostly from liquid drops on ceramics or glass and then raised by 28% (the median by which the solid metals' calculated surface energies exceed their liquids' measured surface tensions), and were 0.76 J/m² too high on average, most of all on nitrides, SiC and diamond, and their differences were worse than predicting none (1.04 against 0.54 J/m²). The dipole is unchecked. Where two metals' barriers were calculated to differ by 0.65 eV or more, the measured difference was typically a third of that, so a ranking of metals is the calculation's, and may not hold in real contacts. The 25 electron barriers that were calculated at 0.6 eV or less, with 1.5 eV or more for holes, were 0.5 eV too low on average. About a fifth of the library was added after this comparison: most of its magnets, ordered alloys and semimetals, every crystal of over 24 atoms, and those with Pr, Nd or a noble gas. Eleven electron barriers with those metals, seven of them Cr's, were then 0.77 eV off, or 0.43 without Cr on BN, which was 2.2 eV too low. Three more were stopped unfinished.", "properties": {"electron barrier": {"bar": "missed, with an error in a change of substrate of 0.63 eV, against a bar of 0.40 and 1.31 for predicting no change", "least_change_taken_as_resolved": "0.65 eV"}, "hole barrier": {"bar": "missed, with an error in a change of substrate of 0.80 eV, against a bar of 0.40 and 1.71 for predicting no change", "least_change_taken_as_resolved": "0.8 eV"}}, "failed": {"a barrier's change between two metals on one substrate": "an error of 0.44 eV, against a bar of 0.40 and 0.38 for predicting no change", "work of separation": "an error in a change of 1.04 J/m², against a bar of 0.45 and 0.54 for predicting no change"}}, "known_limit": "Against measurements of liquid metals on crystals with a gap, this method's works of separation did worse than predicting no change. They are those of ideal, clean faces, and can be many times the measured ones, above all on diamond, SiC and nitrides.", "warnings": ["Nothing tests how far the two crystals would react in time, or whether this interface could be grown. Other faces, endings or oxygen contents can give very different values."], "caution": "Some of these results are doubtful; see the notes after them.", "substrate": {"formula": "SrAgP", "space_group": "P6_3/mmc", "lattice_lengths_A": [4.394, 4.394, 8.251], "face": "(10-10)", "cells_in_the_ending": 1, "outer_planes_before_relaxing": "Ag, P at 1.3 Å, Sr₂ at 2.5 Å", "on_the_relaxed_bare_face": "each element's outermost atom lies at a depth of 0.0 Å for Ag, 1.0 Å for P and 2.3 Å for Sr", "hse06_gap_eV": 0.94, "r2scan_rvv10_gap_without_spin_orbit_coupling_eV": 0.6, "spin_orbit_coupling_included": true, "bare_ionisation_energy_eV": 3.63, "bare_electron_affinity_eV": 2.69}, "film": {"formula": "Rh", "space_group": "Fm-3m", "lattice_lengths_A": [3.795, 3.795, 3.795], "face": "(100)", "cells_in_the_ending": 1, "outer_planes_before_relaxing": "Rh, Rh at 1.9 Å", "note": "The lattice lengths are the unstrained crystal's, and the bare levels the strained film's.", "bare_work_function_eV": 5.18}, "fit": "10 cells of Rh(100) on 2 of SrAgP(10-10), with [021] along [0001], in 72.5 Å² and 142 atoms; the film is strained by +3.6% and −2.8% in the plane and −0.2% along its normal", "values": {"electron_barrier_eV": 1.11, "hole_barrier_eV": -0.16, "work_of_separation_J_per_m2": 2.73, "shortest_distance_across_A": 2.26, "interface_dipole_eV": 1.38}, "standard_errors": {"electron_barrier_eV": 0.2, "hole_barrier_eV": 0.2, "interface_dipole_eV": 0.2}, "definitions": {"electron_barrier_eV": "The substrate's conduction edge less the Fermi level.", "hole_barrier_eV": "The Fermi level less the substrate's valence edge.", "work_of_separation_J_per_m2": "The energy to part the interface into two relaxed slabs, with the film still strained.", "shortest_distance_across_A": "The shortest distance between an atom of the substrate and one of the film.", "interface_dipole_eV": "How far joining raises the film's levels against the substrate's, from where a common vacuum level puts them.", "standard_errors": "Rough allowances for tied endings, a field in a slab, charge in r²SCAN's bands or a semimetal's gap on the k-mesh. They aren't statistical, and leave out the method's own error."}, "search": ["the learned potential PET-MAD, with D3's dispersion, relaxed 32 placings, and has a work of separation of 2.75 J/m² for this one", "SrAgP ends, before relaxing and in one cell of its face, in Ag, P at 1.3 Å, Sr₂ at 2.5 Å"], "other_endings": [], "bonding": "shortest distance across 2.26 Å (Rh–P, the film's atom first); contacts within 1.17 times their covalent radii and 0.7 Å of both atoms' shortest: Rh–P 11.0 per nm² at 2.26–2.33 Å, Rh–Ag 11.0 per nm² at 2.67–2.95 Å, Rh–Sr 2.8 per nm² at 3.17–3.19 Å", "structure": {"cell_A": [[0.0, 8.251, 0.0], [-8.788, 0.0, 0.0], [0.0, 0.0, 50.4]], "symbols": "Ag P Sr Sr Ag P Ag P Sr Sr Ag P Ag P Sr Sr Ag P Ag P Sr Sr Ag P Ag P Sr Sr Ag P Ag P Sr Sr P Ag Ag P Sr Sr Ag P Ag P Sr Sr Ag P Ag P Sr Sr Ag P Ag P Sr Sr Ag P Ag P Sr Sr Ag P Ag P Sr Sr P Ag Rh Rh Rh Rh Rh Rh Rh Rh Rh Rh Rh Rh Rh Rh Rh Rh Rh Rh Rh Rh Rh Rh Rh Rh Rh Rh Rh Rh Rh Rh Rh Rh Rh Rh Rh Rh Rh Rh Rh Rh Rh Rh Rh Rh Rh Rh Rh Rh Rh Rh Rh Rh Rh Rh Rh Rh Rh Rh Rh Rh Rh Rh Rh Rh Rh Rh Rh Rh Rh Rh", "substrate_atoms": 72, "positions_from_the_learned_potential_A": [[-2.2, 6.19, 7.31], [-4.39, 6.18, 8.3], [-2.19, 0.01, 9.63], [-2.2, 4.12, 9.62], [-0.0, 6.19, 10.83], [-0.0, 2.06, 10.72], [-2.19, 2.06, 12.09], [-2.2, 6.19, 12.09], [-0.0, 0.0, 13.35], [-0.0, 4.13, 13.35], [-2.2, 6.19, 14.62], [-2.2, 2.06, 14.62], [-4.39, 2.06, 15.89], [-4.39, 6.19, 15.89], [-2.2, 0.0, 17.16], [-2.2, 4.13, 17.16], [-0.0, 6.19, 18.43], [-0.0, 2.06, 18.43], [-2.2, 2.06, 19.69], [-2.2, 6.19, 19.69], [-0.0, 0.0, 20.96], [-0.0, 4.13, 20.96], [-2.2, 6.19, 22.23], [-2.2, 2.06, 22.23], [-4.39, 2.06, 23.5], [-4.39, 6.19, 23.5], [-2.2, 0.0, 24.77], [-2.2, 4.13, 24.77], [-8.78, 6.25, 26.13], [-8.79, 1.83, 26.07], [-1.94, 2.9, 27.33], [-2.22, 5.66, 27.23], [-6.44, 0.01, 29.1], [-4.4, 4.28, 29.04], [-3.96, 1.37, 30.58], [-7.22, 2.93, 29.86], [-6.59, 6.19, 7.31], [-8.79, 6.18, 8.3], [-6.59, 0.01, 9.63], [-6.59, 4.12, 9.62], [-4.4, 6.19, 10.83], [-4.39, 2.06, 10.72], [-6.59, 2.06, 12.09], [-6.59, 6.19, 12.09], [-4.39, 0.0, 13.35], [-4.39, 4.13, 13.35], [-6.59, 6.19, 14.62], [-6.59, 2.06, 14.62], [-8.79, 2.06, 15.89], [-8.79, 6.19, 15.89], [-6.59, 0.0, 17.16], [-6.59, 4.13, 17.16], [-4.39, 6.19, 18.43], [-4.39, 2.06, 18.43], [-6.59, 2.06, 19.69], [-6.59, 6.19, 19.69], [-4.39, 0.0, 20.96], [-4.39, 4.13, 20.96], [-6.59, 6.19, 22.23], [-6.59, 2.06, 22.23], [-8.79, 2.06, 23.5], [-8.79, 6.19, 23.5], [-6.59, 0.0, 24.77], [-6.59, 4.13, 24.77], [-4.4, 6.23, 26.17], [-4.3, 1.91, 26.19], [-6.59, 2.45, 27.2], [-6.57, 5.85, 27.27], [-2.5, 0.02, 28.45], [-0.03, 5.25, 29.18], [-0.32, 7.89, 30.59], [-1.12, 2.36, 29.89], [-2.1, 0.51, 43.09], [-3.86, 1.34, 41.29], [-5.62, 2.16, 39.4], [-3.87, 1.34, 37.51], [-5.64, 2.16, 35.62], [-3.87, 1.33, 33.73], [-5.63, 2.18, 31.86], [-8.25, 1.34, 43.09], [-1.23, 2.16, 41.29], [-2.99, 2.99, 39.4], [-1.23, 2.16, 37.51], [-3.01, 2.96, 35.63], [-1.25, 2.15, 33.73], [-2.97, 3.07, 31.8], [-5.62, 2.16, 43.09], [-7.38, 2.99, 41.29], [-0.35, 3.81, 39.4], [-7.38, 2.99, 37.51], [-0.38, 3.81, 35.63], [-7.37, 3.01, 33.77], [-0.32, 3.84, 31.99], [-1.22, 6.29, 43.09], [-2.98, 7.11, 41.29], [-4.74, 7.94, 39.4], [-2.99, 7.11, 37.51], [-4.73, 7.95, 35.61], [-2.98, 7.12, 33.75], [-4.79, 7.85, 31.8], [-7.37, 7.11, 43.09], [-0.35, 7.94, 41.29], [-2.11, 0.51, 39.4], [-0.35, 7.94, 37.51], [-2.1, 0.51, 35.61], [-0.34, 7.94, 33.75], [-2.15, 0.49, 31.74], [-4.74, 7.94, 43.09], [-6.5, 0.51, 41.29], [-8.26, 1.34, 39.4], [-6.5, 0.51, 37.51], [-8.26, 1.34, 35.6], [-6.49, 0.51, 33.71], [-8.23, 1.34, 31.87], [-0.34, 3.81, 43.09], [-2.11, 4.64, 41.29], [-3.86, 5.46, 39.4], [-2.11, 4.64, 37.51], [-3.85, 5.46, 35.63], [-2.12, 4.63, 33.77], [-3.86, 5.48, 31.96], [-6.5, 4.64, 43.09], [-8.26, 5.46, 41.29], [-1.23, 6.29, 39.4], [-8.26, 5.46, 37.51], [-1.21, 6.3, 35.63], [-8.25, 5.47, 33.77], [-1.28, 6.24, 31.89], [-3.86, 5.46, 43.09], [-5.62, 6.29, 41.29], [-7.38, 7.11, 39.4], [-5.62, 6.29, 37.51], [-7.35, 7.12, 35.63], [-5.61, 6.28, 33.77], [-7.36, 7.06, 31.86], [-2.98, 2.99, 43.09], [-4.74, 3.81, 41.29], [-6.5, 4.64, 39.4], [-4.74, 3.81, 37.51], [-6.5, 4.64, 35.66], [-4.74, 3.82, 33.74], [-6.47, 4.66, 31.93]], "relaxed_positions_A": [[-2.2, 6.19, 7.31], [-4.39, 6.18, 8.3], [-2.19, 0.01, 9.63], [-2.2, 4.12, 9.62], [-0.0, 6.19, 10.83], [-0.0, 2.06, 10.72], [-2.19, 2.06, 12.09], [-2.2, 6.19, 12.09], [0.0, 0.0, 13.35], [0.0, 4.13, 13.35], [-2.2, 6.19, 14.62], [-2.2, 2.06, 14.62], [-4.39, 2.06, 15.89], [-4.39, 6.19, 15.89], [-2.2, 0.0, 17.16], [-2.2, 4.13, 17.16], [0.0, 6.19, 18.43], [0.0, 2.06, 18.43], [-2.2, 2.06, 19.69], [-2.2, 6.19, 19.69], [0.0, 0.0, 20.96], [0.0, 4.13, 20.96], [-2.2, 6.19, 22.23], [-2.2, 2.06, 22.23], [-4.39, 2.06, 23.5], [-4.39, 6.19, 23.5], [-2.2, 0.0, 24.77], [-2.2, 4.13, 24.77], [-8.79, 6.21, 26.09], [-8.82, 1.81, 26.14], [-1.97, 2.94, 27.36], [-2.23, 5.65, 27.24], [-6.39, -0.04, 29.11], [-4.42, 4.33, 29.04], [-3.93, 1.38, 30.59], [-7.22, 2.91, 29.87], [-6.59, 6.19, 7.31], [-8.79, 6.18, 8.3], [-6.59, 0.01, 9.63], [-6.59, 4.12, 9.62], [-4.4, 6.19, 10.83], [-4.39, 2.06, 10.72], [-6.59, 2.06, 12.09], [-6.59, 6.19, 12.09], [-4.39, 0.0, 13.35], [-4.39, 4.13, 13.35], [-6.59, 6.19, 14.62], [-6.59, 2.06, 14.62], [-8.79, 2.06, 15.89], [-8.79, 6.19, 15.89], [-6.59, 0.0, 17.16], [-6.59, 4.13, 17.16], [-4.39, 6.19, 18.43], [-4.39, 2.06, 18.43], [-6.59, 2.06, 19.69], [-6.59, 6.19, 19.69], [-4.39, 0.0, 20.96], [-4.39, 4.13, 20.96], [-6.59, 6.19, 22.23], [-6.59, 2.06, 22.23], [-8.79, 2.06, 23.5], [-8.79, 6.19, 23.5], [-6.59, 0.0, 24.77], [-6.59, 4.13, 24.77], [-4.4, 6.2, 26.15], [-4.29, 1.9, 26.26], [-6.61, 2.37, 27.17], [-6.58, 5.86, 27.26], [-2.46, 0.02, 28.41], [-0.03, 5.27, 29.15], [-0.31, 7.89, 30.6], [-1.12, 2.37, 29.88], [-2.09, 0.51, 43.1], [-3.85, 1.34, 41.3], [-5.61, 2.16, 39.42], [-3.85, 1.34, 37.53], [-5.62, 2.16, 35.63], [-3.86, 1.35, 33.73], [-5.61, 2.19, 31.87], [-8.24, 1.34, 43.1], [-1.21, 2.16, 41.3], [-2.97, 2.99, 39.42], [-1.21, 2.16, 37.53], [-2.99, 2.97, 35.65], [-1.23, 2.15, 33.74], [-2.96, 3.08, 31.8], [-5.6, 2.16, 43.1], [-7.36, 2.99, 41.3], [-0.33, 3.81, 39.42], [-7.36, 2.99, 37.53], [-0.35, 3.81, 35.64], [-7.35, 3.02, 33.77], [-0.28, 3.85, 31.97], [-1.21, 6.29, 43.1], [-2.97, 7.11, 41.3], [-4.73, 7.94, 39.42], [-2.97, 7.12, 37.53], [-4.72, 7.95, 35.62], [-2.97, 7.13, 33.75], [-4.76, 7.87, 31.83], [-7.36, 7.11, 43.1], [-0.33, 7.94, 41.3], [-2.09, 0.51, 39.42], [-0.33, 7.94, 37.53], [-2.09, 0.52, 35.63], [-0.33, 7.93, 33.75], [-2.13, 0.49, 31.79], [-4.72, 7.94, 43.1], [-6.48, 0.51, 41.3], [-8.24, 1.34, 39.42], [-6.49, 0.51, 37.53], [-8.24, 1.34, 35.62], [-6.48, 0.52, 33.72], [-8.22, 1.34, 31.88], [-0.33, 3.81, 43.1], [-2.09, 4.64, 41.3], [-3.85, 5.46, 39.42], [-2.09, 4.64, 37.53], [-3.83, 5.47, 35.65], [-2.09, 4.63, 33.79], [-3.86, 5.48, 31.96], [-6.48, 4.64, 43.1], [-8.24, 5.46, 41.3], [-1.21, 6.29, 39.42], [-8.24, 5.47, 37.53], [-1.21, 6.3, 35.65], [-8.25, 5.46, 33.79], [-1.26, 6.23, 31.89], [-3.84, 5.46, 43.1], [-5.6, 6.29, 41.3], [-7.36, 7.12, 39.42], [-5.61, 6.29, 37.53], [-7.35, 7.13, 35.64], [-5.61, 6.28, 33.78], [-7.36, 7.06, 31.89], [-2.96, 2.99, 43.1], [-4.73, 3.81, 41.3], [-6.48, 4.64, 39.42], [-4.73, 3.82, 37.53], [-6.48, 4.64, 35.66], [-4.71, 3.82, 33.75], [-6.46, 4.66, 31.92]], "largest_force_eV_per_A": 0.02}, "notes_on_the_results": {"warnings": ["The Fermi level has reached r²SCAN's own valence band, whose carriers hold it back, so the barriers are less sure. The edges are read just behind the relaxed atoms.", "A negative barrier's size isn't reliable, since the edges were corrected after the charge had settled, and the k-mesh misses the band's extremum. It means that there is little or no barrier, and that the other is about the gap.", "The joined cell has rearranged, moving an atom of P in SrAgP by 3.6 Å, and another search could end elsewhere.", "The crystals have begun to react or mix, and the values include that. These atoms have lost at least half of their shortest bonds to their own crystal, and are bonded to the other: 2 P of SrAgP (from Ag to Rh) and 1 Ag of SrAgP (from P to Rh)."]}, "run_times": ["structure search with the learned potential PET-MAD and D3 (142 atoms): 289 s on 16 vCPUs (Intel Xeon).", "r²SCAN+rVV10 potentials and edges of a bulk crystal in our DFT code (6 atoms): 4 s on 16 vCPUs (AMD EPYC).", "HSE06 band edges of a bulk crystal in our DFT code (6 atoms): 20 s on 16 vCPUs (Intel Xeon).", "r²SCAN+rVV10 relaxation of a slab in our DFT code, 3 runs (70 to 142 atoms): 67 to 316 s each on 16 vCPUs (AMD EPYC, Intel Xeon).", "r²SCAN+rVV10 single point of a slab in our DFT code (142 atoms): 283 s on 60 vCPUs (Intel Xeon).", "r²SCAN+rVV10 single point of a slab in our DFT code, 2 runs (70 to 72 atoms): 63 to 82 s each on 16 vCPUs (AMD EPYC, Intel Xeon)."]}